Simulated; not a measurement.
{"reaction": "Ir(CH2CHCH2)(CO)3 + N2H4 → Ir(NH2NH)(CO)3 + CH3CHCH2", "what": "Protolysis in the gas: the NH2NH of N2H4 takes the place of CH2CHCH2 on Ir, and that leaves with its H.", "abbreviations": {"CH2CHCH2": "allyl"}, "about": "One reaction of two uncharged molecules in the gas. The first is a precursor for atomic layer or chemical vapour deposition, a fragment of one or the product of its earlier exchanges, and the other a co-reactant, etchant, by-product or radical that it may meet. Such reactions run where doses overlap, and are only analogues of those on a surface. The reaction was listed by rule, so the same pair may react faster in another way, and its molecules may never have been made. Each is taken as a monomer, though some, such as BH3 and many of Al's, dimerise. Formulas show which atoms are joined, and no multiple bonds.", "method": {"program": "PySCF 2.15.1, in Gaussian basis sets with density fitting. Elements beyond Kr have scalar-relativistic core potentials, and lighter ones no relativity.", "search": "The learned potential OrbMol-v2 searched each molecule's shapes, conformers and spins. It sought the path from random guesses with the bonds half made, and by drawing the free molecules together, and followed each saddle down on both sides. Isomers of one complex are taken to interconvert freely.", "structures": "The lowest few forms of each molecule and the lowest path's saddles were relaxed in ωB97X-D3(BJ), in def2-TZVP with def2-SVP on C and H. So were that path's intermediates, and the reactants' complex and the deepest one where the potential binds them by over 34 kJ/mol, in one whole spin. That functional also gave the harmonic vibrations (by finite differences), the dipoles, the Mayer bond orders and the Hirshfeld charges, whose free atoms are spherical, spin-restricted Hartree–Fock ones.", "energies": "Single points on those structures in def2-TZVPD, with no counterpoise correction. ωB97M-V is the main method, and each molecule has the spin that is lowest in it. Open shells are unrestricted, and so is a singlet saddle, pair's complex or molecule with a partly filled d shell, where ωB97X-D3(BJ) finds that lower. Those states were tested for stability only in that functional, from which the others start. The d⁰ molecules of Cr, Ru and Os were tested too, unless a doubt says otherwise, but are taken as open shells only where all four functionals prefer that by 8 kJ/mol or more, since exact exchange favours it. Other singlet molecules are restricted and untested. r²SCAN has no exact exchange, and usually puts barriers too low. Spin–orbit coupling is left out, but for the levels of free O, OH and halogen atoms, which are from separate first-order PBE0 runs in our DFT code.", "CCSD(T)": "On restricted Hartree–Fock orbitals with a frozen core, in def2-TZVPP, plus MP2's change on going to def2-QZVPP. It isn't extrapolated to a complete basis. Transition metals' outer s and p shells, and the d shells of Ga to Br and In to I, are correlated in these valence bases with no counterpoise correction, which overbinds their saddles and complexes (by up to 26 kJ/mol, or 39%, in a few tests in MP2).", "thermal_terms": "Ideal gases at 1 bar, of rigid rotors with unscaled harmonic vibrations, each in one conformer. The entropy of modes under about 100 cm⁻¹ is damped by Grimme's formula. All the methods share these terms.", "rates": "Transition-state theory from the free reactants over each saddle, with Eckart's tunnelling. That is in series with their meeting, as hard spheres 5 Å across, and with the products' parting, by detailed balance with such a meeting (or for a single product, with its falling apart at kT/h). They're forward rates, in the limit of high pressure, with any complex in a steady state. An error of 10 kJ/mol changes one eightfold at 300 °C. The shared entropies' error can be tenfold too, and isn't in the spread."}, "known_errors": ["Against measurements on small molecules, ωB97M-V missed three of our five marks. Its reaction enthalpies are off by 7 kJ/mol on average (8%) in 27 cases with no transition metal, which passed, and by 20 (24%) in 14 with one, which missed. Its 16 rates of abstraction are off threefold on average, which passed. Its 12 other rates are off twentyfold, and their changes between like cases by 106%, which missed. The worst are its only two of transition metals: Ti(NMe2)4 with NH3 is ten million times too slow, for no known reason, and Fe(CO)4 with H2, which changes spin, 20,000 times too fast. Its 20 activation energies are off by 7 kJ/mol (42%), which missed. In that order CCSD(T), which lacks that Ti case, is off by 6%, 16%, elevenfold, eightfold and 21%. Four more cases have no calculated rate. Nearly all the rates are of silanes and germanes, and none is of Mo, W, Ru, Rh or Ir, nor of an exchange between centres, a silylation, an addition to an oxo or a transfer of O.", "In 47 random cases with a rate, most of them small, a separate search from other random starts gave one over ten times higher in 1 (2%), by 300,000 times, and over ten times lower in 2.", "DFT refines only the potential's lowest saddle for a stage, unless that fails. "], "molecules": {"Ir(CH2CHCH2)(CO)3": {"spin": "singlet", "reacting_bonds": ["Ir–C 2.13 Å, order 0.48; summed over that group's 3 donor atoms, 1.79"], "charges_e": ["Ir +0.07"], "dipole_D": 1.85, "symmetry_number": 1}, "N2H4": {"spin": "singlet", "reacting_bonds": ["H–N 1.02 Å, order 0.99"], "dipole_D": 2.04, "symmetry_number": 2}, "Ir(NH2NH)(CO)3": {"spin": "singlet", "reacting_bonds": ["Ir–N 1.97 Å, order 0.82"], "charges_e": ["Ir +0.01"], "dipole_D": 2.34, "symmetry_number": 1}, "CH3CHCH2": {"spin": "singlet", "reacting_bonds": ["H–C 1.10 Å, order 0.96"], "dipole_D": 0.39, "symmetry_number": 1}}, "reaction_enthalpy_at_298_K_kJ_mol": {"ωB97M-V": 27.1, "PW6B95-D3(BJ)": 17.3, "PBE0-D3(BJ)": 27.5, "r²SCAN-D4": 16.4, "CCSD(T)": 27.5, "range": "11.1 kJ/mol, 48% of their mean size", "signs": "agree"}, "of_which_zero_point_kJ_mol": -4.0, "reaction_entropy_at_298_K_J_mol_K": 30.0, "ωB97M-V_reaction_free_energy_at_1_bar_kJ_mol": {"100 °C": 15.7, "200 °C": 12.5, "300 °C": 9.2, "400 °C": 5.9}, "paths": [{"whole_spin": "singlet", "tries": 256, "path": "The lowest found. A lower one may exist.", "stages": [{"saddle_between": "the reactants' complex and the products' complex, by descents on the potential, whose saddle is like this one", "imaginary_mode_cm-1": "1356i", "enthalpy_over_the_free_reactants_at_298_K_kJ_mol": {"ωB97M-V": 71.6, "PW6B95-D3(BJ)": 67.1, "PBE0-D3(BJ)": 49.8, "r²SCAN-D4": 30.5, "range": "41.1 kJ/mol, 75% of their mean size", "signs": "agree"}, "of_which_zero_point_kJ_mol": -7.2, "entropy_at_298_K_J_mol_K": -171.0, "parting": ["Ir–C 2.33 Å, order 0.43; summed over that group's 3 donor atoms, 0.61", "H–N 1.35 Å, order 0.38"], "forming": ["Ir–N 2.07 Å, order 0.60", "H–C 1.35 Å, order 0.59"], "charge_on_the_first_reactants_atoms_e": -0.05, "structure_Å": "Ir 0.00 0.00 0.00; C -1.36 -1.13 -1.53; H -2.05 -0.37 -1.91; H -1.86 -1.95 -1.00; C -0.24 -1.45 -2.32; H 0.08 -0.69 -3.05; C 0.54 -2.63 -2.17; H 1.32 -2.81 -2.93; H -0.01 -3.53 -1.88; C -0.76 -0.10 1.76; O -1.16 -0.08 2.83; C -0.97 1.56 -0.45; O -1.58 2.48 -0.74; C 1.68 0.73 -0.60; O 2.69 1.18 -0.91; N 0.99 -1.80 0.29; H 1.03 -2.29 -0.96; H 1.90 -1.66 0.71; N 0.32 -2.76 1.14; H -0.67 -2.70 0.92; H 0.61 -3.68 0.84"}], "lowest_complexes_found": [{"what": "the products' complex", "enthalpy_over_the_free_reactants_at_298_K_kJ_mol": {"ωB97M-V": -2.3, "PW6B95-D3(BJ)": 5.1, "PBE0-D3(BJ)": -2.4, "r²SCAN-D4": -10.9, "range": "16.0 kJ/mol, of values near zero", "signs": "differ"}, "entropy_at_298_K_J_mol_K": -164.2, "parting": ["Ir–C 2.15 Å, order 0.66; summed over that group's 3 donor atoms, 1.25", "H–N 2.37 Å, order 0.00"], "forming": ["Ir–N 2.08 Å, order 0.68; summed over that group's 2 donor atoms, 0.73", "H–C 1.10 Å, order 0.95"], "charge_on_the_first_reactants_atoms_e": 0.15}]}], "rates": {"°C": [100, 200, 300, 400], "log10_rate_constant_cm3_per_molecule_and_s": {"ωB97M-V": [-24.8, -22.8, -21.3, -20.3], "PW6B95-D3(BJ)": [-24.2, -22.3, -20.9, -20.0], "PBE0-D3(BJ)": [-21.8, -20.4, -19.4, -18.6], "r²SCAN-D4": [-19.1, -18.3, -17.6, -17.1], "range": [5.7, 4.5, 3.7, 3.2]}, "ωB97M-V_log10_chance_per_collision": [-15.4, -13.4, -12.1, -11.1], "ωB97M-V_limited_at_300_°C_by": "a saddle", "ωB97M-V_tunnelling_factor_at_the_highest_saddle": [3.8, 2.2, 1.7, 1.5]}, "run_times": ["search over shapes, conformers and spins, with the learned potential OrbMol-v2, 4 runs (6 to 15 atoms): 16 to 79 s each on 4 vCPUs (AMD EPYC).", "ωB97X-D3(BJ) relaxations and vibrations, and single points in four functionals, in PySCF, 2 runs (12 to 15 atoms): 1,243 to 1,408 s each on 8 vCPUs (AMD EPYC).", "ωB97X-D3(BJ) relaxations and vibrations, and single points in four functionals, in PySCF, 2 runs (6 to 9 atoms): 35 to 117 s each on 4 vCPUs (AMD EPYC).", "search for a reaction's path, with the learned potential OrbMol-v2, 3 runs (21 atoms): 625 to 1,260 s each on 16 vCPUs (AMD EPYC, Intel Xeon).", "ωB97X-D3(BJ) saddle search and vibrations, and single points in four functionals, in PySCF (21 atoms): 2,200 s on 16 vCPUs (AMD EPYC).", "ωB97X-D3(BJ) relaxation of a complex, its vibrations, and single points in four functionals, in PySCF (21 atoms): 1,927 s on 16 vCPUs (AMD EPYC).", "CCSD(T) in a triple-zeta basis, and MP2 in that and a quadruple-zeta one, in PySCF (15 atoms): 4,898 s on 32 vCPUs (AMD EPYC).", "CCSD(T) in a triple-zeta basis, and MP2 in that and a quadruple-zeta one, in PySCF, 2 runs (6 to 9 atoms): 22 to 78 s each on 4 vCPUs (AMD EPYC, Intel Xeon).", "CCSD(T) in a triple-zeta basis, and MP2 in that and a quadruple-zeta one, in PySCF (12 atoms): 3,729 s on 16 vCPUs (AMD EPYC)."]}